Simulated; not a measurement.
{"material": "amorphous Si₇₅Sr₂₅ oxide", "family": "silicate, aluminate and oxynitride glasses", "design": {"Al": 0, "Mg": 0, "Sr": 25, "La": 0, "Y": 0, "Sc": 0, "Ta": 0, "Ti": 0, "nitrogen": 0}, "nominal_atomic_percent": {"Si": 27.27, "Sr": 9.09, "O": 63.64}, "method": "One small cell of this glass, which a learned potential quenched from the melt. r²SCAN in the DFT code relaxed the atoms without spin, in a cell whose volume the potential had set, and HSE06 was run on the result. A gap lies between a cell's highest filled and lowest empty levels at Γ, so tail and defect states count. The formation energy is from the elements' crystals and O₂ and N₂ molecules, with no correction. The quench is many orders of magnitude faster than any real melt's, and the glass has no hydrogen or pores, so a deposited film may be denser or lighter. This composition may crystallise or unmix when it is really melted.", "check_against_measurements": "None of these values has been checked against measurements.", "atoms_in_the_cell": {"O": 52, "Si": 22, "Sr": 8}, "shows_crystalline_order": false, "formation_energy_ev_per_atom": -3.04, "r2scan_gap_ev": 4.375, "hse06_gap_ev": 5.441, "relaxation": {"converged": true, "steps": 7, "energy_change_ev": -0.119, "largest_force_left_ev_per_angstrom": 0.041}, "structure_from_the_learned_potential": {"cubic_cell_side_angstrom": 10.755, "positions_angstrom": {"O": [[5.317, 7.861, 6.509], [1.284, 3.335, 9.255], [2.933, 9.036, 10.712], [3.865, 0.32, 9.493], [10.038, 4.174, 0.116], [6.214, 6.45, 2.82], [0.141, 0.879, 7.906], [4.007, 0.289, 4.551], [10.241, 9.834, 9.66], [7.256, 3.127, 10.354], [0.145, 0.996, 4.965], [7.856, 8.828, 9.963], [3.885, 1.304, 7.08], [5.379, 8.891, 9.674], [7.989, 3.207, 7.812], [6.224, 0.693, 5.983], [8.641, 5.413, 3.183], [6.749, 3.836, 3.561], [4.625, 2.697, 5.016], [7.358, 6.878, 7.701], [1.079, 8.474, 1.629], [7.908, 8.204, 3.712], [9.393, 8.964, 1.281], [5.391, 8.815, 3.861], [8.483, 0.944, 9.133], [3.202, 9.47, 2.648], [2.714, 4.197, 7.322], [2.926, 6.716, 6.779], [9.871, 4.069, 5.207], [6.53, 6.568, 10.587], [5.136, 5.311, 7.086], [0.105, 0.153, 2.4], [9.924, 6.718, 4.933], [2.154, 3.122, 3.911], [3.603, 5.013, 4.914], [0.495, 5.088, 3.121], [6.39, 8.684, 1.434], [3.341, 9.005, 7.995], [3.18, 6.953, 1.551], [10.559, 2.612, 2.832], [10.657, 1.566, 10.54], [6.892, 5.943, 5.255], [8.596, 1.227, 3.532], [10.428, 8.871, 3.813], [6.065, 1.427, 8.666], [9.082, 8.994, 6.045], [4.213, 3.837, 2.52], [3.13, 8.829, 5.321], [2.906, 5.331, 9.836], [3.935, 2.927, 9.24], [1.499, 3.441, 1.167], [9.955, 7.181, 10.085]], "Si": [[6.514, 8.152, 10.636], [3.619, 5.276, 6.488], [9.43, 8.641, 10.423], [3.763, 3.643, 3.991], [2.751, 4.02, 8.978], [10.104, 0.662, 9.269], [4.453, 1.529, 8.603], [0.439, 3.097, 10.653], [10.616, 9.333, 2.27], [2.717, 8.459, 1.475], [4.755, 1.209, 5.661], [6.258, 6.459, 6.67], [9.95, 5.286, 4.188], [3.71, 8.113, 6.678], [6.495, 8.075, 2.938], [3.96, 9.526, 4.056], [1.088, 3.573, 2.769], [9.214, 8.178, 4.684], [7.46, 2.276, 9.009], [10.189, 1.148, 3.545], [7.066, 5.373, 3.737], [3.865, 9.47, 9.493]], "Sr": [[7.243, 9.598, 7.524], [7.702, 2.57, 5.433], [8.309, 5.378, 9.355], [0.991, 6.113, 0.53], [8.245, 2.999, 1.771], [0.697, 2.778, 6.503], [0.608, 9.858, 6.309], [4.708, 5.25, 0.783]]}}, "structure_relaxed_by_dft": {"cubic_cell_side_angstrom": 10.755, "positions_angstrom": {"O": [[5.329, 7.828, 6.508], [1.295, 3.285, 9.281], [2.951, 9.092, 10.725], [3.964, 0.317, 9.486], [10.049, 4.17, 0.08], [6.214, 6.447, 2.819], [0.111, 0.9, 7.908], [3.948, 0.264, 4.58], [10.226, 9.822, 9.614], [7.265, 3.165, 10.3], [0.089, 1.031, 4.991], [7.851, 8.83, 9.967], [3.895, 1.314, 7.076], [5.382, 8.827, 9.687], [8.101, 3.193, 7.778], [6.209, 0.661, 5.934], [8.646, 5.456, 3.163], [6.78, 3.825, 3.501], [4.606, 2.671, 4.982], [7.401, 6.861, 7.654], [1.068, 8.503, 1.589], [7.883, 8.217, 3.741], [9.388, 9.069, 1.271], [5.37, 8.795, 3.868], [8.472, 0.947, 9.153], [3.166, 9.474, 2.673], [2.715, 4.182, 7.367], [2.945, 6.696, 6.86], [9.854, 4.114, 5.2], [6.558, 6.553, 10.589], [5.158, 5.298, 7.105], [0.18, 0.191, 2.417], [9.93, 6.749, 4.926], [2.11, 3.121, 3.949], [3.572, 4.993, 4.971], [0.488, 5.091, 3.099], [6.385, 8.67, 1.444], [3.39, 9.002, 8.004], [3.179, 6.987, 1.532], [10.511, 2.633, 2.855], [10.623, 1.56, 10.553], [6.89, 5.879, 5.244], [8.59, 1.166, 3.482], [10.4, 8.916, 3.782], [6.095, 1.514, 8.57], [9.103, 9.017, 6.033], [4.131, 3.903, 2.543], [3.137, 8.78, 5.345], [2.903, 5.298, 9.872], [3.948, 2.912, 9.264], [1.488, 3.423, 1.193], [9.956, 7.202, 10.146]], "Si": [[6.533, 8.127, 10.651], [3.629, 5.254, 6.546], [9.42, 8.661, 10.436], [3.712, 3.65, 4.011], [2.751, 3.989, 9.024], [10.085, 0.662, 9.275], [4.493, 1.544, 8.585], [0.436, 3.077, 10.679], [10.63, 9.386, 2.25], [2.709, 8.483, 1.471], [4.745, 1.194, 5.649], [6.282, 6.427, 6.653], [9.944, 5.311, 4.166], [3.736, 8.086, 6.7], [6.483, 8.064, 2.945], [3.941, 9.501, 4.076], [1.062, 3.561, 2.784], [9.22, 8.203, 4.668], [7.499, 2.305, 8.97], [10.18, 1.154, 3.536], [7.074, 5.358, 3.705], [3.909, 9.471, 9.506]], "Sr": [[7.243, 9.555, 7.487], [7.716, 2.544, 5.397], [8.335, 5.36, 9.334], [0.981, 6.099, 0.571], [8.217, 2.906, 1.714], [0.621, 2.837, 6.525], [0.596, 9.906, 6.308], [4.727, 5.26, 0.794]]}}, "run_times": ["a learned potential's quench at 7 K/ps in LAMMPS, 4 melts to a run, 4 runs (399 to 401 atoms): 3,678 to 4,026 s each on 4 vCPUs (AMD EPYC).", "a learned potential's quench of 6 small cells in LAMMPS (80 atoms): 277 s on 4 vCPUs (AMD EPYC).", "r²SCAN relaxation, 6 runs (80 to 82 atoms): 20 to 71 s each on 16 vCPUs (AMD EPYC, Intel Xeon).", "r²SCAN single point, 6 runs (80 to 82 atoms): 4 to 12 s each on 16 vCPUs (AMD EPYC).", "HSE06 single point, 6 runs (80 to 82 atoms): 11 to 41 s each on 16 vCPUs (AMD EPYC, Intel Xeon)."]}